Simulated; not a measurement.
{"material": "R-3 CaSnF₆(01-12) on P-62m CaP(10-10)", "family": "junctions of semiconductors and insulators", "design": {"substrate": "CaP", "film": "CaSnF6", "fit": 1}, "method": "One abrupt interface between two stoichiometric slabs in vacuum, at 0 K, with the film strained to the substrate. Indices are on the axes of each space group's standard setting. Each crystal was relaxed beforehand in r²SCAN+rVV10 in VASP. The learned potential PET-MAD ranked its faces and endings, and with D3 chose the arrangement, and but for magnetic metals and some other magnets set the film's thinning and inner displacements and each slab's far face, which DFT holds as they are. r²SCAN+rVV10 in our DFT code (PAW, 480 eV, dipole correction) relaxed up to 6 Å on each side of the interface, and the same atoms of each slab alone, for up to three pairs of endings. The values are those of the pair with the highest work of separation less the cost of its two cuts, which is the potential's less what the bare slabs gain in DFT. Band edges are those of the unstrained bulk crystals in HSE06, plus any spin–orbit shift from r²SCAN in VASP, lined up by the atoms' potentials in each slab's middle, and followed to the interface along any field there.", "check_against_measurements": {"summary": "The valence offsets were compared with published measurements on 103 pairs, whatever face was measured, and the conduction offsets on 40, many of them derived from measured gaps. They were 0.91 and 0.93 eV off (root mean square). Half of the valence offsets were within 0.38 eV, but 19 missed by over 1 eV, and the worst by 3.9 eV. Sorted afterwards, those with a face that is said to be made neutral by a partly filled plane, or with a warning of a field, did no better than predicting no change, and those with a gap of over 6 eV were about 1.2 eV off. The work and the dipole are unchecked. About a fifth of the library was added after this comparison: most of its magnets, ordered alloys and semimetals, every crystal of over 24 atoms, and those with Pr, Nd or a noble gas.", "properties": {"valence offset": {"bar": "missed, with a mean error in a change of 0.92 eV, against a bar of 0.35 and 1.76 for predicting no change", "least_change_taken_as_resolved": "0.95 eV"}, "conduction offset": {"bar": "missed, with a mean error in a change of 0.70 eV, against a bar of 0.35 and 1.42 for predicting no change", "least_change_taken_as_resolved": "0.95 eV"}}}, "known_limit": "Our DFT code often warns that a k-mesh, which is shifted off Γ, lacks the crystal's symmetry. For 107 bulk crystals with that warning, the HSE06 gaps were within 0.1 eV of VASP's. Its effect on the slabs is untested.", "warnings": ["Nothing tests how far the two crystals would react in time, or whether this interface could be grown. Other faces, endings or oxygen contents can give very different values."], "caution": "Some of these results are doubtful; see the notes after them.", "substrate": {"formula": "CaP", "space_group": "P-62m", "lattice_lengths_A": [7.626, 7.626, 5.704], "face": "(10-10)", "cells_in_the_ending": 1, "outer_planes_before_relaxing": "CaP₂, Ca at 0.3 Å, Ca₂P₂ at 2.4 Å", "on_the_relaxed_bare_face": "each element's outermost atom lies at a depth of 0.0 Å for Ca and 0.0 Å for P", "hse06_gap_eV": 1.03, "r2scan_rvv10_gap_without_spin_orbit_coupling_eV": 0.59, "spin_orbit_coupling_included": false, "bare_ionisation_energy_eV": 3.34, "bare_electron_affinity_eV": 2.31}, "film": {"formula": "CaSnF6", "space_group": "R-3", "lattice_lengths_A": [5.176, 5.176, 15.222], "face": "(01-12)", "cells_in_the_ending": 1, "outer_planes_before_relaxing": "F, F₂ at 1.2 Å, CaSn at 1.8 Å, F₂ at 2.4 Å (the cut goes through a plane of F₂, and leaves it partly filled, with F)", "on_the_relaxed_bare_face": "each element's outermost atom lies at a depth of 0.0 Å for F, 1.4 Å for Ca and 1.4 Å for Sn", "note": "The lattice lengths are the unstrained crystal's, and the bare levels the strained film's.", "hse06_gap_eV": 7.97, "r2scan_rvv10_gap_without_spin_orbit_coupling_eV": 6.47, "spin_orbit_coupling_included": true, "bare_ionisation_energy_eV": 10.94, "bare_electron_affinity_eV": 2.97}, "fit": "3 cells of CaSnF₆(01-12) on 2 of CaP(10-10), with [01-1-1] along [0001], in 87.0 Å² and 216 atoms; the film is strained by −1.8% and −3.1% in the plane and +0.5% along its normal", "values": {"valence_offset_eV": -7.26, "conduction_offset_eV": -0.32, "work_of_separation_J_per_m2": 1.37, "shortest_distance_across_A": 2.13, "interface_dipole_eV": 0.34, "alignment": "staggered (type II), with the lower conduction edge in CaSnF₆ and the higher valence edge in CaP"}, "standard_errors": {"valence_offset_eV": 0.06, "conduction_offset_eV": 0.06, "interface_dipole_eV": 0.06}, "definitions": {"valence_offset_eV": "The film's valence edge less the substrate's.", "conduction_offset_eV": "The film's conduction edge less the substrate's.", "work_of_separation_J_per_m2": "The energy to part the interface into two relaxed slabs, with the film still strained.", "shortest_distance_across_A": "The shortest distance between an atom of the substrate and one of the film.", "interface_dipole_eV": "How far joining raises the film's levels against the substrate's, from where a common vacuum level puts them.", "standard_errors": "Rough allowances for tied endings, a field in a slab, charge in r²SCAN's bands or a semimetal's gap on the k-mesh. They aren't statistical, and leave out the method's own error."}, "search": ["the learned potential PET-MAD, with D3's dispersion, relaxed 32 placings, and has a work of separation of 1.67 J/m² for this one", "CaP ends, before relaxing and in one cell of its face, in CaP₂, Ca at 0.3 Å, Ca₂P₂ at 2.4 Å", "CaSnF₆ ends, before relaxing and in one cell of its face, in F, F₂ at 1.2 Å, CaSn at 1.8 Å, F₂ at 2.4 Å (the cut goes through a plane of F₂, and leaves it partly filled, with F)"], "other_endings": [], "bonding": "shortest distance across 2.13 Å (F–Ca, the film's atom first); contacts within 1.17 times their covalent radii and 0.7 Å of both atoms' shortest: F–Ca 10.3 per nm² at 2.13–2.56 Å, Sn–P 1.1 per nm² at 2.79 Å, Ca–P 1.1 per nm² at 3.06 Å", "structure": {"cell_A": [[5.704, 0.0, 0.0], [0.0, 15.252, 0.0], [0.0, 0.0, 60.48]], "symbols": "Ca P P Ca Ca Ca P P Ca P P Ca Ca P P Ca Ca Ca P P Ca P P Ca Ca P P Ca Ca Ca P P Ca P P Ca Ca P P Ca Ca Ca P P Ca P P Ca Ca P P Ca Ca Ca P P Ca P P Ca Ca P P Ca Ca Ca P P Ca P P Ca Ca P P Ca Ca Ca P P Ca P P Ca Ca P P Ca Ca Ca P P Ca P P Ca F F F Ca Sn F F F F F F Ca Sn F F F F F F Ca Sn F F F F F F Ca Sn F F F F F F Ca Sn F F F F F F Ca Sn F F F F F F Ca Sn F F F F F F Ca Sn F F F F F F Ca Sn F F F F F F Ca Sn F F F F F F Ca Sn F F F F F F Ca Sn F F F F F F Ca Sn F F F F F F Ca Sn F F F F F F Ca Sn F F F", "substrate_atoms": 96, "positions_from_the_learned_potential_A": [[2.85, 5.47, 7.74], [4.59, 7.57, 7.77], [1.1, 7.57, 7.77], [0.0, 2.43, 8.01], [5.7, 6.14, 9.97], [2.85, 1.05, 9.9], [3.98, 3.79, 9.85], [1.73, 3.79, 9.86], [0.0, 2.62, 11.97], [4.56, 0.0, 12.12], [1.15, 0.0, 12.12], [2.85, 5.18, 12.28], [2.85, 1.36, 14.16], [4.56, 3.81, 14.32], [1.15, 3.81, 14.32], [0.0, 6.45, 14.48], [0.0, 2.35, 16.52], [2.85, 4.9, 16.52], [3.97, 7.63, 16.52], [1.73, 7.63, 16.52], [0.0, 6.45, 18.55], [4.56, 3.81, 18.72], [1.15, 3.81, 18.72], [2.85, 1.36, 18.88], [2.85, 5.18, 20.76], [4.56, 7.63, 20.92], [1.15, 7.63, 20.92], [0.0, 2.64, 21.09], [0.0, 6.16, 23.12], [2.85, 1.09, 23.12], [3.97, 3.81, 23.12], [1.73, 3.81, 23.12], [0.0, 2.64, 25.16], [4.56, 0.0, 25.32], [1.15, 0.0, 25.32], [2.85, 5.18, 25.48], [2.85, 1.36, 27.4], [4.56, 3.79, 27.49], [1.16, 3.79, 27.5], [5.7, 6.39, 27.68], [0.04, 2.39, 29.71], [2.87, 4.89, 29.74], [3.97, 0.09, 29.81], [1.72, 0.09, 29.9], [0.03, 6.55, 31.82], [4.67, 3.93, 31.8], [1.12, 3.89, 31.96], [2.97, 1.72, 32.21], [2.85, 13.09, 7.74], [4.59, 15.2, 7.77], [1.1, 15.19, 7.77], [0.0, 10.06, 8.01], [5.7, 13.77, 9.97], [2.85, 8.67, 9.9], [3.98, 11.41, 9.85], [1.73, 11.42, 9.86], [0.0, 10.25, 11.97], [4.56, 7.63, 12.12], [1.15, 7.63, 12.12], [2.85, 12.8, 12.28], [2.85, 8.99, 14.16], [4.56, 11.44, 14.32], [1.15, 11.44, 14.32], [0.0, 14.08, 14.48], [0.0, 9.98, 16.52], [2.85, 12.53, 16.52], [3.97, 15.25, 16.52], [1.73, 15.25, 16.52], [0.0, 14.08, 18.55], [4.56, 11.44, 18.72], [1.15, 11.44, 18.72], [2.85, 8.99, 18.88], [2.85, 12.8, 20.76], [4.56, 15.25, 20.92], [1.15, 15.25, 20.92], [0.0, 10.26, 21.09], [0.0, 13.79, 23.12], [2.85, 8.71, 23.12], [3.97, 11.44, 23.12], [1.73, 11.44, 23.12], [0.0, 10.26, 25.16], [4.56, 7.63, 25.32], [1.15, 7.63, 25.32], [2.85, 12.8, 25.48], [2.85, 8.99, 27.33], [4.57, 11.49, 27.48], [1.15, 11.49, 27.47], [0.01, 14.14, 27.75], [5.7, 9.75, 29.44], [2.87, 12.68, 29.58], [3.95, 7.58, 29.68], [1.75, 7.56, 29.62], [5.55, 14.13, 31.94], [4.68, 11.41, 31.49], [1.01, 11.56, 31.24], [2.7, 9.12, 32.25], [1.49, 12.76, 52.74], [5.1, 11.1, 51.7], [2.07, 10.24, 51.65], [3.94, 9.33, 50.98], [1.13, 11.88, 51.08], [0.12, 13.46, 50.43], [2.85, 12.57, 50.37], [0.79, 11.07, 49.3], [3.65, 10.01, 48.9], [1.59, 13.55, 47.76], [4.25, 12.64, 47.75], [0.46, 11.72, 47.14], [3.32, 9.17, 47.14], [2.38, 10.79, 46.53], [5.02, 9.92, 46.51], [2.98, 13.47, 45.36], [0.15, 12.49, 45.04], [3.82, 10.97, 43.9], [0.75, 10.1, 43.88], [2.67, 9.17, 43.26], [5.52, 11.71, 43.26], [4.58, 13.33, 42.65], [1.52, 12.46, 42.62], [5.18, 10.93, 41.48], [2.36, 9.95, 41.16], [0.31, 13.51, 40.02], [2.95, 12.64, 39.99], [4.87, 11.72, 39.38], [2.02, 9.17, 39.38], [1.03, 10.71, 38.56], [3.66, 9.97, 38.59], [1.61, 13.31, 37.72], [0.12, 11.72, 36.01], [3.07, 11.72, 36.08], [5.5, 8.8, 35.27], [1.53, 9.99, 36.05], [4.29, 11.58, 34.26], [3.15, 13.31, 33.9], [0.13, 13.33, 33.91], [2.15, 10.53, 33.94], [1.49, 2.6, 52.74], [5.1, 0.94, 51.7], [2.07, 0.07, 51.65], [3.94, 14.42, 50.98], [1.13, 1.71, 51.08], [0.12, 3.29, 50.43], [2.85, 2.41, 50.37], [0.79, 0.91, 49.3], [3.65, 15.09, 48.9], [1.59, 3.38, 47.76], [4.25, 2.48, 47.75], [0.46, 1.55, 47.14], [3.32, 14.26, 47.14], [2.38, 0.62, 46.53], [5.02, 15.0, 46.51], [2.98, 3.31, 45.36], [0.15, 2.33, 45.04], [3.82, 0.8, 43.9], [0.75, 15.18, 43.88], [2.67, 14.26, 43.26], [5.52, 1.55, 43.26], [4.58, 3.16, 42.65], [1.52, 2.29, 42.62], [5.18, 0.76, 41.48], [2.36, 15.04, 41.16], [0.31, 3.34, 40.02], [2.95, 2.47, 39.99], [4.87, 1.55, 39.38], [2.02, 14.26, 39.38], [1.1, 0.62, 38.71], [3.75, 14.91, 38.67], [1.68, 3.45, 37.48], [4.37, 2.09, 37.15], [2.86, 0.09, 35.76], [5.68, 15.05, 36.02], [1.6, 13.46, 35.54], [4.45, 1.17, 35.42], [3.13, 2.45, 34.57], [0.22, 2.36, 34.92], [4.55, 0.55, 33.46], [1.49, 7.68, 52.74], [5.1, 6.02, 51.7], [2.07, 5.16, 51.65], [3.94, 4.25, 50.98], [1.13, 6.8, 51.08], [0.12, 8.37, 50.43], [2.85, 7.49, 50.37], [0.79, 5.99, 49.3], [3.65, 4.92, 48.9], [1.59, 8.47, 47.76], [4.25, 7.56, 47.75], [0.46, 6.63, 47.14], [3.32, 4.09, 47.14], [2.38, 5.7, 46.53], [5.02, 4.84, 46.51], [2.98, 8.39, 45.36], [0.15, 7.41, 45.04], [3.82, 5.88, 43.9], [0.75, 5.01, 43.88], [2.67, 4.09, 43.26], [5.52, 6.63, 43.26], [4.58, 8.25, 42.65], [1.52, 7.38, 42.62], [5.18, 5.85, 41.48], [2.36, 4.87, 41.16], [0.31, 8.42, 40.02], [2.95, 7.56, 39.99], [4.87, 6.63, 39.38], [2.02, 4.09, 39.38], [1.1, 5.71, 38.74], [3.75, 4.77, 38.71], [1.65, 8.36, 37.63], [4.55, 7.15, 37.2], [3.25, 5.56, 35.28], [0.2, 5.91, 34.99], [1.59, 4.09, 35.26], [4.4, 7.16, 35.26], [2.86, 8.34, 35.29], [1.19, 7.87, 33.01], [4.15, 7.38, 33.27]], "relaxed_positions_A": [[2.85, 5.47, 7.74], [4.59, 7.57, 7.77], [1.1, 7.57, 7.77], [0.0, 2.43, 8.01], [5.7, 6.14, 9.97], [2.85, 1.05, 9.9], [3.98, 3.79, 9.85], [1.73, 3.79, 9.86], [0.0, 2.62, 11.97], [4.56, 0.0, 12.12], [1.15, 0.0, 12.12], [2.85, 5.18, 12.28], [2.85, 1.36, 14.16], [4.56, 3.81, 14.32], [1.15, 3.81, 14.32], [0.0, 6.45, 14.48], [0.0, 2.35, 16.52], [2.85, 4.9, 16.52], [3.97, 7.63, 16.52], [1.73, 7.63, 16.52], [0.0, 6.45, 18.55], [4.56, 3.81, 18.72], [1.15, 3.81, 18.72], [2.85, 1.36, 18.88], [2.85, 5.18, 20.76], [4.56, 7.63, 20.92], [1.15, 7.63, 20.92], [0.0, 2.64, 21.09], [0.0, 6.16, 23.12], [2.85, 1.09, 23.12], [3.97, 3.81, 23.12], [1.73, 3.81, 23.12], [0.0, 2.64, 25.16], [4.56, 0.0, 25.32], [1.15, 0.0, 25.32], [2.85, 5.18, 25.48], [2.86, 1.38, 27.41], [4.56, 3.78, 27.51], [1.16, 3.79, 27.51], [5.7, 6.39, 27.67], [0.04, 2.41, 29.76], [2.88, 4.9, 29.78], [3.98, 0.09, 29.81], [1.73, 0.1, 29.89], [0.03, 6.52, 31.83], [4.66, 3.91, 31.88], [1.17, 3.89, 31.99], [2.99, 1.69, 32.19], [2.85, 13.09, 7.74], [4.59, 15.2, 7.77], [1.1, 15.19, 7.77], [0.0, 10.06, 8.01], [5.7, 13.77, 9.97], [2.85, 8.67, 9.9], [3.98, 11.41, 9.85], [1.73, 11.42, 9.86], [0.0, 10.25, 11.97], [4.56, 7.63, 12.12], [1.15, 7.63, 12.12], [2.85, 12.8, 12.28], [2.85, 8.99, 14.16], [4.56, 11.44, 14.32], [1.15, 11.44, 14.32], [0.0, 14.08, 14.48], [0.0, 9.98, 16.52], [2.85, 12.53, 16.52], [3.97, 15.25, 16.52], [1.73, 15.25, 16.52], [0.0, 14.08, 18.55], [4.56, 11.44, 18.72], [1.15, 11.44, 18.72], [2.85, 8.99, 18.88], [2.85, 12.8, 20.76], [4.56, 15.25, 20.92], [1.15, 15.25, 20.92], [0.0, 10.26, 21.09], [0.0, 13.79, 23.12], [2.85, 8.71, 23.12], [3.97, 11.44, 23.12], [1.73, 11.44, 23.12], [0.0, 10.26, 25.16], [4.56, 7.63, 25.32], [1.15, 7.63, 25.32], [2.85, 12.8, 25.48], [2.85, 8.98, 27.33], [4.56, 11.49, 27.48], [1.12, 11.49, 27.48], [0.0, 14.15, 27.76], [5.69, 9.77, 29.49], [2.84, 12.68, 29.62], [3.96, 7.58, 29.67], [1.74, 7.55, 29.6], [5.58, 14.08, 31.91], [4.62, 11.4, 31.49], [1.02, 11.52, 31.35], [2.71, 9.01, 32.05], [1.56, 12.9, 52.75], [5.17, 11.24, 51.7], [2.13, 10.38, 51.65], [4.0, 9.47, 50.98], [1.19, 12.01, 51.08], [0.19, 13.59, 50.43], [2.92, 12.71, 50.37], [0.85, 11.21, 49.3], [3.71, 10.14, 48.9], [1.65, 13.69, 47.77], [4.31, 12.78, 47.76], [0.52, 11.85, 47.14], [3.38, 9.31, 47.15], [2.44, 10.92, 46.53], [5.08, 10.06, 46.51], [3.04, 13.61, 45.36], [0.21, 12.63, 45.05], [3.88, 11.1, 43.9], [0.81, 10.23, 43.88], [2.73, 9.31, 43.26], [5.58, 11.85, 43.26], [4.65, 13.46, 42.65], [1.58, 12.6, 42.63], [5.25, 11.07, 41.48], [2.42, 10.09, 41.17], [0.38, 13.64, 40.02], [3.02, 12.78, 40.0], [4.93, 11.85, 39.38], [2.08, 9.31, 39.38], [1.16, 10.94, 38.81], [3.8, 10.02, 38.71], [1.71, 13.44, 37.75], [0.2, 11.72, 36.29], [2.96, 11.61, 36.08], [5.33, 8.75, 35.31], [1.45, 9.93, 35.8], [4.31, 11.55, 34.26], [3.12, 13.22, 33.95], [0.13, 13.41, 33.94], [2.4, 10.37, 33.83], [1.56, 2.73, 52.75], [5.17, 1.07, 51.7], [2.13, 0.21, 51.65], [4.0, 14.55, 50.98], [1.19, 1.85, 51.08], [0.19, 3.43, 50.43], [2.92, 2.54, 50.37], [0.85, 1.04, 49.3], [3.71, 15.23, 48.9], [1.65, 3.52, 47.77], [4.31, 2.61, 47.76], [0.52, 1.68, 47.14], [3.38, 14.39, 47.15], [2.44, 0.75, 46.53], [5.08, 15.14, 46.51], [3.04, 3.44, 45.36], [0.21, 2.46, 45.05], [3.88, 0.93, 43.9], [0.81, 15.32, 43.88], [2.73, 14.39, 43.26], [5.58, 1.68, 43.26], [4.65, 3.3, 42.65], [1.58, 2.43, 42.63], [5.25, 0.9, 41.48], [2.42, 15.17, 41.17], [0.38, 3.48, 40.02], [3.02, 2.61, 40.0], [4.93, 1.68, 39.38], [2.08, 14.39, 39.38], [1.18, 0.77, 38.77], [3.84, 15.03, 38.77], [1.7, 3.62, 37.52], [4.33, 2.05, 37.19], [2.88, -0.0, 35.9], [5.67, 15.05, 36.12], [1.57, 13.4, 35.57], [4.41, 1.12, 35.46], [3.04, 2.34, 34.62], [0.17, 2.35, 35.01], [4.5, 0.5, 33.52], [1.56, 7.82, 52.75], [5.17, 6.16, 51.7], [2.13, 5.29, 51.65], [4.0, 4.39, 50.98], [1.19, 6.93, 51.08], [0.19, 8.51, 50.43], [2.92, 7.63, 50.37], [0.85, 6.13, 49.3], [3.71, 5.06, 48.9], [1.65, 8.6, 47.77], [4.31, 7.69, 47.76], [0.52, 6.77, 47.14], [3.38, 4.22, 47.15], [2.44, 5.84, 46.53], [5.08, 4.97, 46.51], [3.04, 8.52, 45.36], [0.21, 7.55, 45.05], [3.88, 6.02, 43.9], [0.81, 5.15, 43.88], [2.73, 4.23, 43.26], [5.58, 6.77, 43.26], [4.65, 8.38, 42.65], [1.58, 7.51, 42.63], [5.25, 5.98, 41.48], [2.42, 5.0, 41.17], [0.38, 8.56, 40.02], [3.02, 7.69, 40.0], [4.93, 6.77, 39.38], [2.08, 4.22, 39.38], [1.2, 5.9, 38.85], [3.85, 4.87, 38.81], [1.61, 8.59, 37.64], [4.55, 7.04, 37.2], [3.29, 5.4, 35.31], [0.2, 5.92, 34.95], [1.55, 4.07, 35.02], [4.33, 7.07, 35.25], [2.68, 8.08, 35.39], [1.12, 7.94, 32.99], [4.09, 7.34, 33.27]], "largest_force_eV_per_A": 0.062}, "notes_on_the_results": {"warnings": ["The slab of CaP carries a field, by which its levels are put 0.39 eV higher at the interface than in its middle. The values are less sure for that.", "CaSnF₆'s bare levels, and so the dipole, are those of its partly filled plane, and may be far from a real surface's. So may the line-up, where the crystals hardly bond.", "The joined cell has next to no gap in r²SCAN, so the offsets depend on how the states there are filled.", "The joined cell has rearranged, moving an atom of F in CaSnF₆ by 2.1 Å, and another search could end elsewhere.", "The crystals have begun to react or mix, and the values include that. These atoms have lost at least half of their shortest bonds to their own crystal, and are bonded to the other: 1 F of CaSnF₆ (from Ca to Ca).", "Alone, the slab of CaSnF₆ has rearranged, moving an atom of F by 1.6 Å. Its bare levels are that slab's, and the work is measured against it."]}, "run_times": ["structure search with the learned potential PET-MAD and D3 (216 atoms): 537 s on 16 vCPUs (Intel Xeon).", "r²SCAN+rVV10 potentials and edges of a bulk crystal in our DFT code, 2 runs (8 to 12 atoms): 6 s each on 16 vCPUs (AMD EPYC).", "HSE06 band edges of a bulk crystal in our DFT code, 2 runs (8 to 12 atoms): 7 to 13 s each on 16 vCPUs (AMD EPYC).", "r²SCAN+rVV10 relaxation of a slab in our DFT code, 3 runs (96 to 216 atoms): 154 to 3,495 s each on 16 vCPUs (AMD EPYC, Intel Xeon).", "r²SCAN+rVV10 single point of a slab in our DFT code, 3 runs (96 to 216 atoms): 86 to 376 s each on 16 vCPUs (AMD EPYC, Intel Xeon)."]}